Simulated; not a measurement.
{"property": "energy of slip along a plane", "host": "GaP", "host_structure": "zinc-blende", "slip": "slip by 1/2[1 -1 0] on (1 1 1), in the shuffle set", "condition": "−3% of normal strain", "series": ["The slip by 1/2[1 -1 0] on (1 1 1), in the shuffle set in zinc-blende GaP, by normal strain"], "definition": "It's the generalised stacking-fault energy: the excess over the perfect crystal, for each unit of area, as the crystal above a plane slips on that below. Its highest value is the unstable fault energy, and isn't a dislocation's Peierls barrier. On the straight path the atoms and the cell relax only along the normal. Its second half mirrors its first. On the free path they also relax sideways, at right angles to the vector. No atom relaxes along the vector, and the plane keeps its smallest cell, so a lower route may exist. The strain lies along the normal, with the plane's lattice held. Every functional's energy is at r²SCAN's constant normal stress, and counts the work done against that, which is most of the strain's effect, so their agreement on it says little.", "method": "r²SCAN in our DFT code, with plane waves and PAW, in a leaning periodic cell of 14 atoms with no vacuum, and one slip plane in its 21 Å. The learned potential PET-MAD mapped 143 shifts, up to 1.4 Å to either side of the straight path, in the unstrained neutral crystal. Its lowest route gave the free path's starts. The plane waves faded out smoothly about a cutoff of 360 eV, with Gaussian smearing of 0.05 eV, and energies are taken to zero width. It was relaxed on 7×7×1 k-points, and its energy is on 12×12×1. Our DFT code's search for lower electronic states ran on each final structure, and included magnetic ones. HSE06, PBEsol and LDA repeated the highest points as single points on r²SCAN's structures, at 300, 300 and 300 eV. The structures were scaled by 0.998 for PBEsol and 0.989 for LDA, which brings the pure host to that functional's own volume. HSE06 took the coarser mesh, and its energies add r²SCAN's change from that to the finer one. As one of a random few per cent, r²SCAN's single points were repeated in VASP 6.6.1, at 520 eV and from our DFT code's moments, on the coarser mesh and with our DFT code's change to the finer one added. There is no spin–orbit coupling, and no vibration or temperature. Neighbours are listed out to 2.88 Å, or to 1.22 times the nearest one's distance if that is more.", "known_errors": "The energy of slip hasn't been checked against measurements. Cells half as long again moved six curves' tops by 0.3% on average. A search on a wider grid, with about four times the points, found no lower unbroken path for any of 20 curves drawn at random. The effect of strain or of carriers hasn't been checked against measurements.", "geometry_r2SCAN": {"vector_in_the_printed_cells_ang": [1.928, -3.339, 0.0], "its_length_ang": 3.855, "gap_between_the_atomic_planes_ang": 2.319}, "straight_path": {"highest_energy_mJ_per_m2": {"r2SCAN": 1606, "HSE06": 1587, "PBEsol": 1378, "LDA": 1431, "r2SCAN in VASP": 1614}, "agreement": "The methods agree on the sign. They span 236, or 15% of their mean size.", "its_share_of_the_vector": 0.5, "steepest_slope_r2SCAN_GPa": 14.12, "curve_r2SCAN": {"share_of_the_vector": [0.071, 0.143, 0.214, 0.286, 0.357, 0.429, 0.5], "energy_mJ_per_m2": [46.4, 187, 424, 752, 1135, 1471, 1606], "restoring_stress_GPa": [3.38, 6.85, 10.33, 13.26, 13.92, 9.4, 0.0], "expansion_along_the_normal_ang": [0.0, 0.0, -0.01, -0.02, -0.01, 0.01, 0.02], "gap_on_the_mesh_eV": [1.88, 1.79, 1.55, 1.2, 0.85, 0.66, 0.7], "shortest_distance_across_the_plane_ang": ["Ga–P 2.32", "Ga–P 2.35", "Ga–P 2.38", "Ga–P 2.45", "Ga–P 2.56", "Ga–P 2.72", "Ga–P 2.90"]}, "at_the_highest_point_r2SCAN": {"on_the_coarser_mesh_mJ_per_m2": 1630, "nearest_inequivalent_atoms": [{"element": "Ga", "height_ang": -4.21, "neighbours_ang": "1 P at 2.328, 3 P at 2.344", "bader_charge_e": 0.9}, {"element": "P", "height_ang": -1.89, "neighbours_ang": "1 Ga at 2.328, 3 Ga at 2.367", "bader_charge_e": -0.85}, {"element": "Ga", "height_ang": -1.08, "neighbours_ang": "3 P at 2.367", "bader_charge_e": 0.93}, {"element": "P", "height_ang": 1.08, "neighbours_ang": "3 Ga at 2.376, 2 Ga at 2.896", "bader_charge_e": -0.98}, {"element": "Ga", "height_ang": 1.91, "neighbours_ang": "1 P at 2.320, 3 P at 2.376", "bader_charge_e": 0.9}, {"element": "P", "height_ang": 4.23, "neighbours_ang": "1 Ga at 2.320, 3 Ga at 2.341", "bader_charge_e": -0.91}], "cell_ang": [[3.855, 0.0, 0.0], [1.928, 3.339, 0.0], [-0.964, -0.556, 21.395]], "atoms_ang": ["P 1.928 1.113 1.149", "Ga 3.855 2.226 1.881", "P 3.855 2.226 4.203", "Ga 0.000 0.000 4.937", "P 0.000 0.000 7.265", "Ga 1.928 1.113 8.070", "P 4.819 2.782 10.232", "Ga 0.964 0.556 11.064", "P 0.964 0.556 13.384", "Ga 2.891 1.669 14.111", "P 2.891 1.669 16.435", "Ga 4.819 2.782 17.168", "P 4.819 2.782 19.489", "Ga 0.964 0.556 20.222"]}}, "free_path": {"highest_energy_mJ_per_m2": {"r2SCAN": 1442, "HSE06": 1423, "PBEsol": 1211, "LDA": 1260, "r2SCAN in VASP": 1449}, "agreement": "The methods agree on the sign. They span 238, or 18% of their mean size.", "its_share_of_the_vector": 0.5, "curve_r2SCAN": {"share_of_the_vector": [0.071, 0.143, 0.214, 0.286, 0.357, 0.429, 0.5, 0.571, 0.643, 0.714, 0.786, 0.857, 0.929], "energy_mJ_per_m2": [46.3, 185, 413, 718, 1057, 1335, 1442, 1335, 1057, 718, 413, 185, 46.3], "restoring_stress_GPa": [3.37, 6.7, 9.82, 12.1, 11.96, 7.5, 0.0, -7.5, -11.96, -12.1, -9.82, -6.7, -3.37], "expansion_along_the_normal_ang": [0.0, -0.01, -0.02, -0.04, -0.06, -0.06, -0.06, -0.06, -0.06, -0.04, -0.02, -0.01, 0.0], "move_to_the_side_ang": [0.0, -0.06, -0.13, -0.23, -0.36, -0.5, -0.56, -0.5, -0.36, -0.23, -0.13, -0.06, 0.0], "gap_on_the_mesh_eV": [1.88, 1.79, 1.52, 1.13, 0.77, 0.59, 0.68, 0.59, 0.77, 1.13, 1.52, 1.79, 1.88], "shortest_distance_across_the_plane_ang": ["Ga–P 2.33", "Ga–P 2.35", "Ga–P 2.38", "Ga–P 2.44", "Ga–P 2.54", "Ga–P 2.68", "Ga–P 2.86", "Ga–P 2.68", "Ga–P 2.54", "Ga–P 2.44", "Ga–P 2.38", "Ga–P 2.35", "Ga–P 2.33"]}, "at_the_highest_point_r2SCAN": {"on_the_coarser_mesh_mJ_per_m2": 1466, "nearest_inequivalent_atoms": [{"element": "Ga", "height_ang": -4.15, "neighbours_ang": "1 P at 2.326, 2 P at 2.342, 1 P at 2.350", "bader_charge_e": 0.9}, {"element": "P", "height_ang": -1.84, "neighbours_ang": "1 Ga at 2.320, 1 Ga at 2.326, 2 Ga at 2.386", "bader_charge_e": -0.86}, {"element": "Ga", "height_ang": -1.04, "neighbours_ang": "1 P at 2.320, 2 P at 2.386, 2 P at 2.862", "bader_charge_e": 0.94}, {"element": "P", "height_ang": 1.04, "neighbours_ang": "1 Ga at 2.342, 2 Ga at 2.403, 2 Ga at 2.862", "bader_charge_e": -1.0}, {"element": "Ga", "height_ang": 1.89, "neighbours_ang": "1 P at 2.316, 1 P at 2.342, 2 P at 2.403", "bader_charge_e": 0.91}, {"element": "P", "height_ang": 4.21, "neighbours_ang": "1 Ga at 2.316, 3 Ga at 2.342", "bader_charge_e": -0.91}], "cell_ang": [[3.855, 0.0, 0.0], [1.928, 3.339, 0.0], [-1.449, -0.836, 21.309]], "atoms_ang": ["P 2.093 1.209 1.196", "Ga 4.021 2.321 1.929", "P 4.042 2.334 4.249", "Ga 0.191 0.111 4.987", "P 0.027 0.015 7.305", "Ga 1.914 1.105 8.101", "P 4.473 2.582 10.182", "Ga 0.580 0.335 11.032", "P 0.650 0.375 13.347", "Ga 2.577 1.488 14.075", "P 2.575 1.486 16.398", "Ga 4.502 2.599 17.130", "P 4.502 2.599 19.451", "Ga 0.647 0.374 20.184"]}}, "perfect_crystal_r2SCAN": {"space_group": "F-43m (216)", "unstrained_cell_to_which_the_indices_refer": {"a_ang": 5.452, "b_ang": 5.452, "c_ang": 5.452, "alpha": 90.0, "beta": 90.0, "gamma": 90.0}, "bulk_modulus_at_fixed_shape_and_sites_GPa": 88, "unstrained_gap_eV": 1.85, "stress_xx_yy_zz_GPa_tension_positive": [-1.4, -1.4, -5.9], "atoms": [{"element": "P", "neighbours_ang": "1 Ga at 2.319, 3 Ga at 2.344", "bader_charge_e": -0.92}, {"element": "Ga", "neighbours_ang": "1 P at 2.319, 3 P at 2.344", "bader_charge_e": 0.92}]}, "run_times": ["r²SCAN relaxation of the perfect crystal, in our DFT code (2 atoms): 7 s on 8 vCPUs (AMD EPYC).", "a search of paths of slip on the learned potential PET-MAD (8 atoms): 24 s on 16 vCPUs (AMD EPYC).", "r²SCAN single points of the perfect crystal, in our DFT code (14 atoms): 35 s on 8 vCPUs (AMD EPYC).", "r²SCAN relaxations and single points along a slip, in our DFT code, 3 runs (14 atoms): 47 to 344 s each on 16 vCPUs (AMD EPYC, Intel Xeon, Intel Xeon 6975P-C).", "HSE06 single points on r²SCAN's structures, in our DFT code (14 atoms): 108 s on 16 vCPUs (Intel Xeon).", "PBEsol search for the perfect crystal's volume, in our DFT code (2 atoms): 5 s on 8 vCPUs (AMD EPYC).", "PBEsol single points on r²SCAN's structures, in our DFT code (14 atoms): 21 s on 16 vCPUs (AMD EPYC).", "LDA search for the perfect crystal's volume, in our DFT code (2 atoms): 5 s on 8 vCPUs (AMD EPYC).", "LDA single points on r²SCAN's structures, in our DFT code (14 atoms): 19 s on 16 vCPUs (AMD EPYC)."]}